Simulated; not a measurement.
{"series": "Ordered monolayers: R = 12,12,12-trifluorododecyl; bare RuAl(110); 3.19 molecules per nm²", "what_changes": "the head", "about": "These values are gathered from the members' own records, and the series may have further members that aren't given here. A pair of members is compared in the methods that have both. The methods disagree on it if two put it in opposite orders, each by more than any stated margin, and it's otherwise too close to tell if one is within that margin. Signs are counted likewise. A percentage is null where the mean size is within the margin. Agreement between methods doesn't show that they're right.", "quantities": [{"quantity": "the energy of the equation, per molecule, in eV", "methods_and_checks": ["Plane-wave PAW DFT in VASP 6.6.1, at 0 K with no vibrations. rev-vdW-DF2 relaxed the structures, and r²SCAN+rVV10, optB88-vdW and BEEF-vdW are single points on those. These calculations missed our marks against measured monolayers, as their changes of work function are off by 69 to 87%, mostly too negative, and their energies are unchecked. A second, harder search of 55 random layers found a packing over 0.1 eV lower for 3 of them, by up to 0.3 eV (16%). It moved their changes of work function, which depend strongly on the packing, by about 0.14 eV (12%) on average, and by up to 1.6 eV."], "members": [{"member": "R–COOH → RCOO* + ½ H₂", "rev-vdW-DF2": -2.23, "r²SCAN+rVV10": -2.32, "optB88-vdW": -2.74, "BEEF-vdW": -1.83}, {"member": "R–PO(OH)₂ → RPO₃H* + ½ H₂", "rev-vdW-DF2": -2.94, "r²SCAN+rVV10": -3.05, "optB88-vdW": -3.51, "BEEF-vdW": -2.42}, {"member": "R–SH → RS* + ½ H₂", "rev-vdW-DF2": -3.07, "r²SCAN+rVV10": -3.23, "optB88-vdW": -3.4, "BEEF-vdW": -2.52}], "agreement": {"margin": 0.1, "all methods": {"on_each_member's_sign": {"agree": 3, "disagree": 0}, "on_each_pair's_order": {"agree": 2, "disagree": 1}}, "r²SCAN+rVV10 against rev-vdW-DF2": {"on_each_member's_sign": {"agree": 3, "disagree": 0}, "on_each_pair's_order": {"agree": 3, "disagree": 0}, "mean_difference": -0.12, "mean_absolute_difference_as_percent_of_the_mean_size": 4.4, "mean_absolute_difference_in_changes_between_members_as_percent_of_their_mean_size": 8.3}, "optB88-vdW against rev-vdW-DF2": {"on_each_member's_sign": {"agree": 3, "disagree": 0}, "on_each_pair's_order": {"agree": 2, "disagree": 1}, "mean_difference": -0.47, "mean_absolute_difference_as_percent_of_the_mean_size": 17.1, "mean_absolute_difference_in_changes_between_members_as_percent_of_their_mean_size": 28.6}, "BEEF-vdW against rev-vdW-DF2": {"on_each_member's_sign": {"agree": 3, "disagree": 0}, "on_each_pair's_order": {"agree": 2, "disagree": 0, "too_close_to_tell": 1}, "mean_difference": 0.49, "mean_absolute_difference_as_percent_of_the_mean_size": 17.8, "mean_absolute_difference_in_changes_between_members_as_percent_of_their_mean_size": 17.9}}}, {"quantity": "the change of work function, in eV", "methods_and_checks": ["Plane-wave PAW DFT in VASP 6.6.1, at 0 K with no vibrations. rev-vdW-DF2 relaxed the structures, and r²SCAN+rVV10, optB88-vdW and BEEF-vdW are single points on those. These calculations missed our marks against measured monolayers, as their changes of work function are off by 69 to 87%, mostly too negative, and their energies are unchecked. A second, harder search of 55 random layers found a packing over 0.1 eV lower for 3 of them, by up to 0.3 eV (16%). It moved their changes of work function, which depend strongly on the packing, by about 0.14 eV (12%) on average, and by up to 1.6 eV."], "members": [{"member": "R–COOH → RCOO* + ½ H₂", "rev-vdW-DF2": -0.44, "r²SCAN+rVV10": -0.45, "optB88-vdW": -0.4, "BEEF-vdW": -0.33}, {"member": "R–PO(OH)₂ → RPO₃H* + ½ H₂", "rev-vdW-DF2": -0.77, "r²SCAN+rVV10": -0.78, "optB88-vdW": -0.74, "BEEF-vdW": -0.66}, {"member": "R–SH → RS* + ½ H₂", "rev-vdW-DF2": -0.09, "r²SCAN+rVV10": -0.1, "optB88-vdW": -0.05, "BEEF-vdW": 0.0}], "agreement": {"margin": 0.3, "all methods": {"on_each_member's_sign": {"agree": 2, "disagree": 0, "too_close_to_tell": 1}, "on_each_pair's_order": {"agree": 3, "disagree": 0}}, "r²SCAN+rVV10 against rev-vdW-DF2": {"on_each_member's_sign": {"agree": 2, "disagree": 0, "too_close_to_tell": 1}, "on_each_pair's_order": {"agree": 3, "disagree": 0}, "mean_difference": -0.01, "mean_absolute_difference_as_percent_of_the_mean_size": 2.3, "mean_absolute_difference_in_changes_between_members_as_percent_of_their_mean_size": 0.0}, "optB88-vdW against rev-vdW-DF2": {"on_each_member's_sign": {"agree": 2, "disagree": 0, "too_close_to_tell": 1}, "on_each_pair's_order": {"agree": 3, "disagree": 0}, "mean_difference": 0.0367, "mean_absolute_difference_as_percent_of_the_mean_size": 8.5, "mean_absolute_difference_in_changes_between_members_as_percent_of_their_mean_size": 1.5}, "BEEF-vdW against rev-vdW-DF2": {"on_each_member's_sign": {"agree": 2, "disagree": 0, "too_close_to_tell": 1}, "on_each_pair's_order": {"agree": 3, "disagree": 0}, "mean_difference": 0.103, "mean_absolute_difference_as_percent_of_the_mean_size": 23.8, "mean_absolute_difference_in_changes_between_members_as_percent_of_their_mean_size": 2.9}}}]}